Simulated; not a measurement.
{"reaction": "MoO2F2 + Zn(C2H5)2 → MoO2(C2H5)F + Zn(C2H5)F", "what": "Exchange of ligands in the gas: F on Mo changes places with C2H5 on the Zn of Zn(C2H5)2.", "about": "One reaction of two uncharged molecules in the gas. The first is a precursor for atomic layer or chemical vapour deposition, a fragment of one or the product of its earlier exchanges, and the other a co-reactant, etchant, by-product or radical that it may meet. Such reactions run where doses overlap, and are only analogues of those on a surface. The reaction was listed by rule, so the same pair may react faster in another way, and its molecules may never have been made. Each is taken as a monomer, though some, such as BH3 and many of Al's, dimerise. Formulas show which atoms are joined, and no multiple bonds.", "method": {"program": "PySCF 2.15.1, in Gaussian basis sets with density fitting. Elements beyond Kr have scalar-relativistic core potentials, and lighter ones no relativity.", "search": "The learned potential OrbMol-v2 searched each molecule's shapes, conformers and spins. It sought the path from random guesses with the bonds half made, and by drawing the free molecules together, and followed each saddle down on both sides. Isomers of one complex are taken to interconvert freely.", "structures": "The lowest few forms of each molecule and the lowest path's saddles were relaxed in ωB97X-D3(BJ), in def2-TZVP with def2-SVP on C and H. So were that path's intermediates, and the reactants' complex and the deepest one where the potential binds them by over 34 kJ/mol, in one whole spin. That functional also gave the harmonic vibrations (by finite differences), the dipoles, the Mayer bond orders and the Hirshfeld charges, whose free atoms are spherical, spin-restricted Hartree–Fock ones.", "energies": "Single points on those structures in def2-TZVPD, with no counterpoise correction. ωB97M-V is the main method, and each molecule has the spin that is lowest in it. Open shells are unrestricted, and so is a singlet saddle, pair's complex or molecule with a partly filled d shell, where ωB97X-D3(BJ) finds that lower. Those states were tested for stability only in that functional, from which the others start. The d⁰ molecules of Cr, Ru and Os were tested too, unless a doubt says otherwise, but are taken as open shells only where all four functionals prefer that by 8 kJ/mol or more, since exact exchange favours it. Other singlet molecules are restricted and untested. r²SCAN has no exact exchange, and usually puts barriers too low. Spin–orbit coupling is left out, but for the levels of free O, OH and halogen atoms, which are from separate first-order PBE0 runs in our DFT code.", "CCSD(T)": "On restricted Hartree–Fock orbitals with a frozen core, in def2-TZVPP, plus MP2's change on going to def2-QZVPP. It isn't extrapolated to a complete basis. Transition metals' outer s and p shells, and the d shells of Ga to Br and In to I, are correlated in these valence bases with no counterpoise correction, which overbinds their saddles and complexes (by up to 26 kJ/mol, or 39%, in a few tests in MP2).", "thermal_terms": "Ideal gases at 1 bar, of rigid rotors with unscaled harmonic vibrations, each in one conformer. The entropy of modes under about 100 cm⁻¹ is damped by Grimme's formula. All the methods share these terms.", "rates": "Transition-state theory from the free reactants over each saddle, with Eckart's tunnelling. That is in series with their meeting, as hard spheres 5 Å across, and with the products' parting, by detailed balance with such a meeting (or for a single product, with its falling apart at kT/h). They're forward rates, in the limit of high pressure, with any complex in a steady state. An error of 10 kJ/mol changes one eightfold at 300 °C. The shared entropies' error can be tenfold too, and isn't in the spread."}, "known_errors": ["Against measurements on small molecules, ωB97M-V missed three of our five marks. Its reaction enthalpies are off by 7 kJ/mol on average (8%) in 27 cases with no transition metal, which passed, and by 20 (24%) in 14 with one, which missed. Its 16 rates of abstraction are off threefold on average, which passed. Its 12 other rates are off twentyfold, and their changes between like cases by 106%, which missed. The worst are its only two of transition metals: Ti(NMe2)4 with NH3 is ten million times too slow, for no known reason, and Fe(CO)4 with H2, which changes spin, 20,000 times too fast. Its 20 activation energies are off by 7 kJ/mol (42%), which missed. In that order CCSD(T), which lacks that Ti case, is off by 6%, 16%, elevenfold, eightfold and 21%. Four more cases have no calculated rate. Nearly all the rates are of silanes and germanes, and none is of Mo, W, Ru, Rh or Ir, nor of an exchange between centres, a silylation, an addition to an oxo or a transfer of O.", "In 47 random cases with a rate, most of them small, a separate search from other random starts gave one over ten times higher in 1 (2%), by 300,000 times, and over ten times lower in 2.", "DFT refines only the potential's lowest saddle for a stage, unless that fails. "], "molecules": {"MoO2F2": {"spin": "singlet", "reacting_bonds": ["Mo–F 1.84 Å, order 0.82"], "charges_e": ["Mo +1.10"], "dipole_D": 0.82, "symmetry_number": 2}, "Zn(C2H5)2": {"spin": "singlet", "reacting_bonds": ["Zn–C 1.96 Å, order 0.97"], "charges_e": ["Zn +0.48"], "dipole_D": 0.13, "symmetry_number": 2}, "MoO2(C2H5)F": {"spin": "singlet", "reacting_bonds": ["Mo–C 2.09 Å, order 1.02"], "charges_e": ["Mo +0.97"], "dipole_D": 3.0, "symmetry_number": 1}, "Zn(C2H5)F": {"spin": "singlet", "reacting_bonds": ["Zn–F 1.76 Å, order 0.79"], "charges_e": ["Zn +0.56"], "dipole_D": 2.9, "symmetry_number": 1}}, "reaction_enthalpy_at_298_K_kJ_mol": {"ωB97M-V": -2.2, "PW6B95-D3(BJ)": -5.0, "PBE0-D3(BJ)": -3.4, "r²SCAN-D4": 3.6, "CCSD(T)": -0.7, "range": "8.6 kJ/mol, of values near zero", "signs": "differ"}, "of_which_zero_point_kJ_mol": 0.1, "reaction_entropy_at_298_K_J_mol_K": 7.3, "ωB97M-V_reaction_free_energy_at_1_bar_kJ_mol": {"100 °C": -5.1, "200 °C": -6.1, "300 °C": -7.1, "400 °C": -8.1}, "paths": [{"whole_spin": "singlet", "tries": 240, "path": "The lowest found. A lower one may exist.", "stages": [{"imaginary_mode_cm-1": "82i", "enthalpy_over_the_free_reactants_at_298_K_kJ_mol": {"ωB97M-V": -7.8, "PW6B95-D3(BJ)": -12.5, "PBE0-D3(BJ)": -7.5, "r²SCAN-D4": -15.0, "range": "7.5 kJ/mol, 70% of their mean size", "signs": "agree"}, "of_which_zero_point_kJ_mol": 2.9, "entropy_at_298_K_J_mol_K": -177.4, "parting": ["Mo–F 1.85 Å, order 0.82", "Zn–C 1.99 Å, order 0.87"], "forming": ["Mo–C 3.05 Å, order 0.17", "Zn–F 4.06 Å, order 0.00"], "charge_on_the_first_reactants_atoms_e": -0.02, "structure_Å": "Mo 0.00 0.00 0.00; F -1.72 -0.06 -0.62; F 0.89 0.41 -1.56; O 0.02 1.12 1.23; O 0.31 -1.50 0.66; Zn 2.04 -0.41 2.25; C 1.41 -0.97 4.00; H 1.31 -2.07 3.99; H 0.37 -0.59 4.11; C 2.26 -0.53 5.20; H 3.29 -0.92 5.14; H 2.34 0.57 5.26; H 1.84 -0.87 6.16; C 2.98 0.17 0.60; H 3.83 0.69 1.09; H 2.56 0.96 -0.04; C 3.54 -0.98 -0.27; H 4.08 -1.72 0.34; H 4.24 -0.62 -1.04; H 2.74 -1.53 -0.79"}], "lowest_complexes_found": [{"what": "the products' complex", "enthalpy_over_the_free_reactants_at_298_K_kJ_mol": {"ωB97M-V": -92.7, "PW6B95-D3(BJ)": -94.8, "PBE0-D3(BJ)": -87.3, "r²SCAN-D4": -92.1, "range": "7.5 kJ/mol, 8% of their mean size", "signs": "agree"}, "entropy_at_298_K_J_mol_K": -172.4, "parting": ["Mo–F 2.21 Å, order 0.31", "Zn–C 3.87 Å, order 0.00"], "forming": ["Mo–C 2.10 Å, order 1.09", "Zn–F 1.94 Å, order 0.40"], "other_bonds_between_the_two": ["O–Zn 2.05 Å, order 0.36"], "charge_on_the_first_reactants_atoms_e": -0.32}, {"what": "the reactants' complex", "enthalpy_over_the_free_reactants_at_298_K_kJ_mol": {"ωB97M-V": -16.8, "PW6B95-D3(BJ)": -20.7, "PBE0-D3(BJ)": -14.5, "r²SCAN-D4": -20.0, "range": "6.2 kJ/mol, 34% of their mean size", "signs": "agree"}, "entropy_at_298_K_J_mol_K": -165.5, "parting": ["Mo–F 1.85 Å, order 0.81", "Zn–C 1.97 Å, order 0.91"], "forming": ["Mo–C 3.16 Å, order 0.10", "Zn–F 2.85 Å, order 0.02"], "charge_on_the_first_reactants_atoms_e": 0.01}]}], "rates": {"°C": [100, 200, 300, 400], "log10_rate_constant_cm3_per_molecule_and_s": {"ωB97M-V": [-14.7, -14.8, -14.9, -15.0], "PW6B95-D3(BJ)": [-14.1, -14.3, -14.5, -14.6], "PBE0-D3(BJ)": [-14.7, -14.9, -14.9, -15.0], "r²SCAN-D4": [-13.7, -14.1, -14.3, -14.4], "range": [1.0, 0.8, 0.6, 0.6]}, "ωB97M-V_log10_chance_per_collision": [-5.1, -5.3, -5.4, -5.5], "ωB97M-V_limited_at_300_°C_by": "a saddle", "ωB97M-V_tunnelling_factor_at_the_highest_saddle": [1.0, 1.0, 1.0, 1.0]}, "doubts": ["Some of these results are doubtful; see the notes after them."], "notes_on_the_results": {"doubts": ["DFT didn't confirm the potential's lowest saddle for a stage of the singlet path, so the one given is from its next, which was up to 39 kJ/mol higher.", "Its highest saddle lies below the free reactants in electronic energy, where transition-state theory overstates the rate. No barrier was sought on the way into the complex before it."]}, "run_times": ["search over shapes, conformers and spins, with the learned potential OrbMol-v2, 4 runs (5 to 15 atoms): 14 to 40 s each on 4 vCPUs (AMD EPYC).", "ωB97X-D3(BJ) relaxations and vibrations, and single points in four functionals, in PySCF, 3 runs (5 to 15 atoms): 117 to 600 s each on 8 vCPUs (AMD EPYC).", "ωB97X-D3(BJ) relaxations and vibrations, and single points in four functionals, in PySCF (9 atoms): 162 s on 4 vCPUs (AMD EPYC).", "search for a reaction's path, with the learned potential OrbMol-v2, 2 runs (20 atoms): 512 to 1,543 s each on 16 vCPUs (AMD EPYC, Intel Xeon).", "ωB97X-D3(BJ) saddle search and vibrations, and single points in four functionals, in PySCF (20 atoms): 3,968 s on 16 vCPUs (AMD EPYC).", "ωB97X-D3(BJ) relaxation of a complex, its vibrations, and single points in four functionals, in PySCF, 2 runs (20 atoms): 1,755 to 1,924 s each on 16 vCPUs (AMD EPYC).", "CCSD(T) in a triple-zeta basis, and MP2 in that and a quadruple-zeta one, in PySCF, 2 runs (5 to 9 atoms): 209 to 430 s each on 8 vCPUs (AMD EPYC).", "CCSD(T) in a triple-zeta basis, and MP2 in that and a quadruple-zeta one, in PySCF, 2 runs (11 to 15 atoms): 1,568 to 1,919 s each on 16 vCPUs (AMD EPYC)."]}